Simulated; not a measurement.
{"material": "F-43m ZnTe(100) on Amm2 La₄O₄Se₃(100)", "family": "junctions of semiconductors and insulators", "design": {"substrate": "La4O4Se3", "film": "ZnTe", "fit": 1}, "method": "One abrupt interface between two stoichiometric slabs in vacuum, at 0 K, with the film strained to the substrate. Indices are on the axes of each space group's standard setting. Each crystal was relaxed beforehand in r²SCAN+rVV10 in VASP. The learned potential PET-MAD ranked its faces and endings, and with D3 chose the arrangement, and but for magnetic metals and some other magnets set the film's thinning and inner displacements and each slab's far face, which DFT holds as they are. r²SCAN+rVV10 in our DFT code (PAW, 480 eV, dipole correction) relaxed up to 6 Å on each side of the interface, and the same atoms of each slab alone, for up to three pairs of endings. The values are those of the pair with the highest work of separation less the cost of its two cuts, which is the potential's less what the bare slabs gain in DFT. Band edges are those of the unstrained bulk crystals in HSE06, plus any spin–orbit shift from r²SCAN in VASP, lined up by the atoms' potentials in each slab's middle, and followed to the interface along any field there.", "check_against_measurements": {"summary": "The valence offsets were compared with published measurements on 103 pairs, whatever face was measured, and the conduction offsets on 40, many of them derived from measured gaps. They were 0.91 and 0.93 eV off (root mean square). Half of the valence offsets were within 0.38 eV, but 19 missed by over 1 eV, and the worst by 3.9 eV. Sorted afterwards, those with a face that is said to be made neutral by a partly filled plane, or with a warning of a field, did no better than predicting no change, and those with a gap of over 6 eV were about 1.2 eV off. The work and the dipole are unchecked. About a fifth of the library was added after this comparison: most of its magnets, ordered alloys and semimetals, every crystal of over 24 atoms, and those with Pr, Nd or a noble gas.", "properties": {"valence offset": {"bar": "missed, with a mean error in a change of 0.92 eV, against a bar of 0.35 and 1.76 for predicting no change", "least_change_taken_as_resolved": "0.95 eV"}, "conduction offset": {"bar": "missed, with a mean error in a change of 0.70 eV, against a bar of 0.35 and 1.42 for predicting no change", "least_change_taken_as_resolved": "0.95 eV"}}}, "known_limit": "Our DFT code often warns that a k-mesh, which is shifted off Γ, lacks the crystal's symmetry. For 107 bulk crystals with that warning, the HSE06 gaps were within 0.1 eV of VASP's. Its effect on the slabs is untested.", "warnings": ["Nothing tests how far the two crystals would react in time, or whether this interface could be grown. Other faces, endings or oxygen contents can give very different values."], "caution": "Some of these results are doubtful; see the notes after them.", "substrate": {"formula": "La4O4Se3", "space_group": "Amm2", "lattice_lengths_A": [8.534, 4.092, 13.157], "face": "(100)", "cells_in_the_ending": 2, "outer_planes_before_relaxing": "LaOSe, La₂O₂ at 2.0 Å", "on_the_relaxed_bare_face": "each element's outermost atom lies at a depth of 0.0 Å for Se, 0.2 Å for O and 0.3 Å for La", "hse06_gap_eV": 2.23, "r2scan_rvv10_gap_without_spin_orbit_coupling_eV": 1.81, "spin_orbit_coupling_included": true, "bare_ionisation_energy_eV": 4.93, "bare_electron_affinity_eV": 2.7}, "film": {"formula": "ZnTe", "space_group": "F-43m", "lattice_lengths_A": [6.085, 6.085, 6.085], "face": "(100)", "cells_in_the_ending": 2, "outer_planes_before_relaxing": "Zn, Te₂ at 1.5 Å", "on_the_relaxed_bare_face": "each element's outermost atom lies at a depth of 0.0 Å for Zn and 0.0 Å for Te", "note": "The lattice lengths are the unstrained crystal's, and the bare levels the strained film's.", "hse06_gap_eV": 2.03, "r2scan_rvv10_gap_without_spin_orbit_coupling_eV": 1.83, "spin_orbit_coupling_included": true, "bare_ionisation_energy_eV": 5.14, "bare_electron_affinity_eV": 3.11}, "fit": "6 cells of ZnTe(100) on 4 of La₄O₄Se₃(100), with [011] along [010], in 107.7 Å² and 204 atoms; the film is strained by +1.9% and −4.9% in the plane and +1.7% along its normal", "values": {"valence_offset_eV": 1.17, "conduction_offset_eV": 0.97, "work_of_separation_J_per_m2": 0.51, "shortest_distance_across_A": 1.97, "interface_dipole_eV": 1.38, "alignment": "staggered (type II), with the lower conduction edge in La₄O₄Se₃ and the higher valence edge in ZnTe"}, "standard_errors": {}, "definitions": {"valence_offset_eV": "The film's valence edge less the substrate's.", "conduction_offset_eV": "The film's conduction edge less the substrate's.", "work_of_separation_J_per_m2": "The energy to part the interface into two relaxed slabs, with the film still strained.", "shortest_distance_across_A": "The shortest distance between an atom of the substrate and one of the film.", "interface_dipole_eV": "How far joining raises the film's levels against the substrate's, from where a common vacuum level puts them."}, "search": ["the learned potential PET-MAD, with D3's dispersion, relaxed 32 placings of 2 pairs of endings, and has a work of separation of 0.53 J/m² for this one", "La₄O₄Se₃(100) is made neutral by a partly filled outer plane, and ends, before relaxing and in 2 cells of its face, in LaOSe, La₂O₂ at 2.0 Å", "ZnTe(100) is made neutral by a partly filled outer plane, and ends, before relaxing and in 2 cells of its face, in Zn, Te₂ at 1.5 Å"], "other_endings": ["in the same DFT with ZnTe ending in Te, Zn₂ at 1.5 Å, which ranks 0.52 J/m² behind: valence offset −0.98 eV, conduction offset −1.17 eV, dipole +0.26 eV and work of separation 0.19 J/m², with a bare ionisation energy of 6.18 eV for ZnTe and Te–Se nearest across (its joined cell's furthest atom, of Zn, moved 0.54 Å)"], "bonding": "shortest distance across 1.97 Å (Zn–O, the film's atom first); contacts within 1.17 times their covalent radii and 0.7 Å of both atoms' shortest: Zn–O 0.9 per nm² at 1.97 Å, Zn–Se 1.9 per nm² at 2.56–2.58 Å, Te–La 1.9 per nm² at 3.18–3.22 Å", "structure": {"cell_A": [[-8.184, 0.0, 0.0], [-4.092, -13.157, 0.0], [0.0, 0.0, 57.6]], "symbols": "La Se O La La O O Se Se La O La O Se Se O O La La La O Se La O Se La La O O Se Se La O La O Se Se O O La La La O Se La O Se La La O O Se Se La O La O Se Se O O La La O La Se La Se O La La O O Se Se La O La O Se Se O O La La La O Se La O Se La La O O Se Se La O La O Se Se O O La La La O Se La O Se La La O O Se Se La O La O Se Se O O La La O La Se Zn Te Te Zn Zn Te Te Zn Zn Te Te Zn Zn Te Te Zn Zn Te Te Zn Zn Te Te Zn Zn Te Te Zn Zn Te Te Zn Zn Te Te Zn Zn Te Te Zn Zn Te Te Zn Zn Te Te Zn Zn Te Te Zn Zn Te Te Zn Zn Te Te Zn Zn Te Te Zn Zn Te Te Zn Zn Te Te Zn", "substrate_atoms": 132, "positions_from_the_learned_potential_A": [[-6.14, -6.6, 7.36], [-8.18, -8.93, 7.07], [-8.19, -5.43, 7.31], [-6.14, -10.69, 8.97], [-8.19, -4.14, 9.24], [-4.09, -11.76, 9.17], [-6.14, -5.3, 9.29], [-4.09, -8.4, 9.88], [-6.14, -1.78, 9.98], [-8.18, -12.82, 11.2], [-6.14, -11.56, 11.26], [-6.14, -6.44, 11.38], [-4.09, -5.1, 11.35], [-4.09, -8.44, 12.51], [-6.14, -1.86, 12.51], [-4.09, -11.98, 13.45], [-6.14, -5.4, 13.45], [-6.14, -10.72, 13.51], [-8.18, -4.14, 13.51], [-6.14, -6.58, 15.53], [-6.14, -12.01, 15.53], [-8.18, -9.08, 15.53], [-8.18, -0.0, 15.53], [-8.18, -5.44, 15.53], [-6.14, -2.5, 15.53], [-6.14, -10.72, 17.55], [-8.18, -4.14, 17.55], [-4.09, -11.98, 17.61], [-6.14, -5.4, 17.61], [-4.09, -8.44, 18.56], [-6.14, -1.86, 18.56], [-8.18, -12.92, 19.8], [-6.14, -11.63, 19.8], [-6.14, -6.34, 19.8], [-4.09, -5.05, 19.8], [-4.09, -8.44, 21.04], [-6.14, -1.86, 21.04], [-4.09, -11.98, 21.99], [-6.14, -5.4, 21.99], [-6.14, -10.72, 22.05], [-8.18, -4.14, 22.05], [-6.14, -6.58, 24.07], [-6.14, -12.01, 24.07], [-8.18, -9.08, 24.07], [-8.18, -0.0, 24.07], [-8.18, -5.44, 24.07], [-6.14, -2.5, 24.07], [-6.14, -10.72, 26.09], [-8.18, -4.14, 26.09], [-4.09, -11.98, 26.15], [-6.14, -5.4, 26.15], [-4.1, -8.54, 27.06], [-6.13, -1.88, 27.1], [-8.19, -13.0, 28.21], [-6.13, -11.67, 28.29], [-6.14, -6.35, 28.35], [-4.1, -5.06, 28.31], [-4.09, -8.42, 29.61], [-6.18, -1.92, 29.67], [-4.04, -11.83, 30.36], [-6.13, -5.35, 30.39], [-6.16, -10.74, 30.46], [-8.2, -4.33, 30.62], [-6.19, -12.3, 32.15], [-8.2, -0.12, 32.19], [-6.3, -2.58, 32.49], [-10.23, -6.6, 7.36], [-4.09, -8.93, 7.07], [-4.09, -5.43, 7.31], [-10.23, -10.69, 8.97], [-4.1, -4.14, 9.24], [-8.18, -11.76, 9.17], [-2.05, -5.3, 9.29], [-8.18, -8.4, 9.88], [-2.04, -1.78, 9.98], [-4.09, -12.82, 11.2], [-10.23, -11.56, 11.26], [-2.05, -6.44, 11.38], [-8.19, -5.1, 11.35], [-8.18, -8.44, 12.51], [-2.05, -1.86, 12.51], [-8.18, -11.98, 13.45], [-2.05, -5.4, 13.45], [-10.23, -10.72, 13.51], [-4.09, -4.14, 13.51], [-10.23, -6.58, 15.53], [-10.23, -12.01, 15.53], [-4.09, -9.08, 15.53], [-4.09, -0.0, 15.53], [-4.09, -5.44, 15.53], [-2.05, -2.5, 15.53], [-10.23, -10.72, 17.55], [-4.09, -4.14, 17.55], [-8.18, -11.98, 17.61], [-2.05, -5.4, 17.61], [-8.18, -8.44, 18.56], [-2.05, -1.86, 18.56], [-4.09, -12.92, 19.8], [-10.23, -11.63, 19.8], [-2.05, -6.34, 19.8], [-8.18, -5.05, 19.8], [-8.18, -8.44, 21.04], [-2.05, -1.86, 21.04], [-8.18, -11.98, 21.99], [-2.05, -5.4, 21.99], [-10.23, -10.72, 22.05], [-4.09, -4.14, 22.05], [-10.23, -6.58, 24.07], [-10.23, -12.01, 24.07], [-4.09, -9.08, 24.07], [-4.09, -0.0, 24.07], [-4.09, -5.44, 24.07], [-2.05, -2.5, 24.07], [-10.23, -10.72, 26.09], [-4.09, -4.14, 26.09], [-8.18, -11.98, 26.15], [-2.05, -5.4, 26.15], [-8.19, -8.55, 27.14], [-2.05, -1.87, 27.08], [-4.08, -12.98, 28.25], [-10.23, -11.66, 28.28], [-2.06, -6.35, 28.34], [-8.19, -5.07, 28.31], [-8.18, -8.39, 29.68], [-2.02, -1.94, 29.63], [-8.21, -11.9, 30.29], [-2.08, -5.35, 30.39], [-10.19, -10.7, 30.45], [-4.11, -4.33, 30.64], [-10.12, -12.11, 32.42], [-4.01, -0.38, 31.99], [-2.0, -2.61, 32.47], [-4.37, -2.9, 50.53], [-6.07, -7.29, 50.46], [-2.67, -7.29, 50.46], [-6.41, -5.1, 48.92], [-2.32, -5.1, 48.91], [-4.36, -5.08, 47.28], [-4.36, -9.5, 47.28], [-4.36, -2.91, 45.8], [-4.36, -7.29, 45.8], [-6.41, -7.29, 44.19], [-2.32, -7.29, 44.19], [-6.41, -5.1, 42.71], [-2.32, -5.1, 42.71], [-4.36, -5.1, 41.09], [-4.36, -9.48, 41.09], [-4.36, -2.91, 39.62], [-4.36, -7.29, 39.62], [-6.4, -7.34, 37.93], [-2.33, -7.28, 37.95], [-6.38, -5.13, 36.42], [-2.22, -5.08, 36.41], [-4.3, -4.9, 34.75], [-4.42, -9.8, 34.69], [-4.31, -7.34, 34.74], [-8.46, -7.28, 50.53], [-10.16, -11.68, 50.46], [-6.76, -11.68, 50.46], [-10.5, -9.48, 48.92], [-6.41, -9.49, 48.91], [-8.46, -9.47, 47.28], [-4.36, -0.73, 47.28], [-8.45, -7.29, 45.8], [-8.45, -11.68, 45.8], [-10.5, -11.68, 44.19], [-6.41, -11.68, 44.19], [-10.5, -9.48, 42.71], [-6.41, -9.48, 42.71], [-8.45, -9.48, 41.09], [-4.36, -0.71, 41.09], [-8.45, -7.29, 39.62], [-8.45, -11.68, 39.62], [-10.49, -11.58, 38.05], [-6.42, -11.57, 38.05], [-10.51, -9.46, 36.4], [-6.55, -9.53, 36.34], [-8.56, -9.28, 34.61], [-4.38, -0.73, 35.16], [-9.37, -11.64, 34.15], [-4.37, -11.67, 50.53], [-1.97, -2.91, 50.46], [-6.76, -2.91, 50.46], [-2.32, -0.71, 48.92], [-6.41, -0.72, 48.91], [-0.27, -0.7, 47.28], [-8.46, -5.12, 47.28], [-4.36, -11.68, 45.8], [-8.45, -2.91, 45.8], [-2.32, -2.91, 44.19], [-6.41, -2.91, 44.19], [-2.32, -0.71, 42.71], [-6.41, -0.71, 42.71], [-0.27, -0.71, 41.09], [-8.45, -5.1, 41.09], [-4.36, -11.68, 39.62], [-8.45, -2.91, 39.62], [-2.31, -2.95, 38.02], [-6.4, -3.01, 38.05], [-2.37, -0.66, 36.76], [-6.37, -0.73, 36.81], [-0.25, -0.61, 35.31], [-8.38, -5.34, 34.79], [-8.26, -2.9, 34.07]], "relaxed_positions_A": [[-6.14, -6.6, 7.36], [-8.18, -8.93, 7.07], [-8.19, -5.43, 7.31], [-6.14, -10.69, 8.97], [-8.19, -4.14, 9.24], [-4.09, -11.76, 9.17], [-6.14, -5.3, 9.29], [-4.09, -8.4, 9.88], [-6.14, -1.78, 9.98], [-8.18, -12.82, 11.2], [-6.14, -11.56, 11.26], [-6.14, -6.44, 11.38], [-4.09, -5.1, 11.35], [-4.09, -8.44, 12.51], [-6.14, -1.86, 12.51], [-4.09, -11.98, 13.45], [-6.14, -5.4, 13.45], [-6.14, -10.72, 13.51], [-8.18, -4.14, 13.51], [-6.14, -6.58, 15.53], [-6.14, -12.01, 15.53], [-8.18, -9.08, 15.53], [-8.18, -0.0, 15.53], [-8.18, -5.44, 15.53], [-6.14, -2.5, 15.53], [-6.14, -10.72, 17.55], [-8.18, -4.14, 17.55], [-4.09, -11.98, 17.61], [-6.14, -5.4, 17.61], [-4.09, -8.44, 18.56], [-6.14, -1.86, 18.56], [-8.18, -12.92, 19.8], [-6.14, -11.63, 19.8], [-6.14, -6.34, 19.8], [-4.09, -5.05, 19.8], [-4.09, -8.44, 21.04], [-6.14, -1.86, 21.04], [-4.09, -11.98, 21.99], [-6.14, -5.4, 21.99], [-6.14, -10.72, 22.05], [-8.18, -4.14, 22.05], [-6.14, -6.58, 24.07], [-6.14, -12.01, 24.07], [-8.18, -9.08, 24.07], [-8.18, -0.0, 24.07], [-8.18, -5.44, 24.07], [-6.14, -2.5, 24.07], [-6.14, -10.72, 26.09], [-8.18, -4.14, 26.09], [-4.09, -11.98, 26.15], [-6.14, -5.4, 26.15], [-4.09, -8.54, 27.22], [-6.13, -1.87, 27.14], [-8.19, -12.99, 28.23], [-6.13, -11.66, 28.29], [-6.14, -6.3, 28.38], [-4.1, -5.03, 28.35], [-4.09, -8.36, 29.69], [-6.18, -1.89, 29.73], [-4.04, -11.82, 30.37], [-6.13, -5.31, 30.45], [-6.15, -10.74, 30.45], [-8.2, -4.31, 30.67], [-6.18, -12.25, 32.16], [-8.2, -0.09, 32.23], [-6.28, -2.53, 32.52], [-10.23, -6.6, 7.36], [-4.09, -8.93, 7.07], [-4.09, -5.43, 7.31], [-10.23, -10.69, 8.97], [-4.1, -4.14, 9.24], [-8.18, -11.76, 9.17], [-2.05, -5.3, 9.29], [-8.18, -8.4, 9.88], [-2.04, -1.78, 9.98], [-4.09, -12.82, 11.2], [-10.23, -11.56, 11.26], [-2.05, -6.44, 11.38], [-8.19, -5.1, 11.35], [-8.18, -8.44, 12.51], [-2.05, -1.86, 12.51], [-8.18, -11.98, 13.45], [-2.05, -5.4, 13.45], [-10.23, -10.72, 13.51], [-4.09, -4.14, 13.51], [-10.23, -6.58, 15.53], [-10.23, -12.01, 15.53], [-4.09, -9.08, 15.53], [-4.09, -0.0, 15.53], [-4.09, -5.44, 15.53], [-2.05, -2.5, 15.53], [-10.23, -10.72, 17.55], [-4.09, -4.14, 17.55], [-8.18, -11.98, 17.61], [-2.05, -5.4, 17.61], [-8.18, -8.44, 18.56], [-2.05, -1.86, 18.56], [-4.09, -12.92, 19.8], [-10.23, -11.63, 19.8], [-2.05, -6.34, 19.8], [-8.18, -5.05, 19.8], [-8.18, -8.44, 21.04], [-2.05, -1.86, 21.04], [-8.18, -11.98, 21.99], [-2.05, -5.4, 21.99], [-10.23, -10.72, 22.05], [-4.09, -4.14, 22.05], [-10.23, -6.58, 24.07], [-10.23, -12.01, 24.07], [-4.09, -9.08, 24.07], [-4.09, -0.0, 24.07], [-4.09, -5.44, 24.07], [-2.05, -2.5, 24.07], [-10.23, -10.72, 26.09], [-4.09, -4.14, 26.09], [-8.18, -11.98, 26.15], [-2.05, -5.4, 26.15], [-8.18, -8.55, 27.28], [-2.05, -1.87, 27.11], [-4.08, -12.97, 28.26], [-10.23, -11.64, 28.29], [-2.05, -6.3, 28.38], [-8.19, -5.04, 28.34], [-8.18, -8.34, 29.74], [-2.03, -1.91, 29.68], [-8.21, -11.88, 30.3], [-2.07, -5.32, 30.44], [-10.2, -10.7, 30.46], [-4.1, -4.32, 30.7], [-10.13, -12.07, 32.46], [-4.01, -0.33, 32.04], [-2.01, -2.57, 32.5], [-4.37, -2.88, 50.62], [-6.07, -7.28, 50.55], [-2.67, -7.28, 50.55], [-6.41, -5.08, 49.01], [-2.32, -5.08, 49.01], [-4.36, -5.07, 47.38], [-4.37, -9.49, 47.37], [-4.36, -2.89, 45.9], [-4.36, -7.28, 45.9], [-6.41, -7.28, 44.28], [-2.32, -7.28, 44.28], [-6.41, -5.08, 42.8], [-2.32, -5.08, 42.8], [-4.36, -5.08, 41.19], [-4.36, -9.47, 41.19], [-4.36, -2.89, 39.71], [-4.36, -7.28, 39.71], [-6.4, -7.32, 38.02], [-2.33, -7.25, 38.04], [-6.37, -5.12, 36.49], [-2.22, -5.06, 36.48], [-4.29, -4.86, 34.82], [-4.45, -9.78, 34.81], [-4.31, -7.31, 34.87], [-8.46, -7.27, 50.62], [-10.16, -11.66, 50.55], [-6.76, -11.66, 50.55], [-10.5, -9.47, 49.01], [-6.41, -9.47, 49.01], [-8.46, -9.45, 47.38], [-4.37, -0.72, 47.37], [-8.46, -7.28, 45.9], [-8.46, -11.66, 45.9], [-10.5, -11.66, 44.28], [-6.41, -11.66, 44.28], [-10.5, -9.47, 42.8], [-6.41, -9.47, 42.8], [-8.46, -9.47, 41.19], [-4.36, -0.7, 41.19], [-8.46, -7.28, 39.71], [-8.46, -11.66, 39.71], [-10.5, -11.58, 38.14], [-6.42, -11.56, 38.13], [-10.54, -9.45, 36.53], [-6.57, -9.52, 36.45], [-8.59, -9.28, 34.76], [-4.38, -0.71, 35.21], [-9.42, -11.62, 34.24], [-4.37, -11.65, 50.62], [-1.97, -2.89, 50.55], [-6.76, -2.89, 50.55], [-2.32, -0.7, 49.01], [-6.41, -0.7, 49.01], [-0.27, -0.68, 47.38], [-8.46, -5.1, 47.37], [-4.36, -11.66, 45.9], [-8.46, -2.89, 45.9], [-2.32, -2.89, 44.28], [-6.41, -2.89, 44.28], [-2.32, -0.7, 42.8], [-6.41, -0.7, 42.8], [-0.27, -0.7, 41.19], [-8.46, -5.08, 41.19], [-4.36, -11.66, 39.71], [-8.46, -2.89, 39.71], [-2.31, -2.93, 38.1], [-6.4, -3.0, 38.13], [-2.37, -0.64, 36.82], [-6.36, -0.72, 36.89], [-0.23, -0.57, 35.36], [-8.38, -5.3, 34.84], [-8.25, -2.86, 34.14]], "largest_force_eV_per_A": 0.023}, "notes_on_the_results": {"warnings": ["La₄O₄Se₃'s bare levels, and so the dipole, are those of its partly filled plane, and may be far from a real surface's. So may the line-up, where the crystals hardly bond.", "ZnTe's bare levels, and so the dipole, are those of its partly filled plane, and may be far from a real surface's. So may the line-up, where the crystals hardly bond.", "The joined cell has rearranged, moving an atom of Zn in ZnTe by 1.3 Å, and another search could end elsewhere.", "Alone, the slab of ZnTe has rearranged, moving an atom of Zn by 1.4 Å. Its bare levels are that slab's, and the work is measured against it."]}, "run_times": ["structure search with the learned potential PET-MAD and D3 (204 atoms): 345 s on 16 vCPUs (AMD EPYC).", "r²SCAN+rVV10 potentials and edges of a bulk crystal in our DFT code, 2 runs (2 to 11 atoms): 4 to 9 s each on 16 vCPUs (AMD EPYC).", "HSE06 band edges of a bulk crystal in our DFT code, 2 runs (2 to 11 atoms): 18 to 26 s each on 16 vCPUs (AMD EPYC, Intel Xeon).", "r²SCAN+rVV10 relaxation of a slab in our DFT code, 5 runs (72 to 204 atoms): 35 to 2,469 s each on 16 vCPUs (AMD EPYC).", "r²SCAN+rVV10 single point of a slab in our DFT code, 4 runs (72 to 204 atoms): 62 to 864 s each on 16 vCPUs (AMD EPYC, Intel Xeon).", "r²SCAN+rVV10 single point of a slab in our DFT code (204 atoms): 608 s on 60 vCPUs (Intel Xeon)."]}